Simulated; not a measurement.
{"property": "cleavage with guests", "host": "NiAl", "host_structure": "B2", "plane": "(1 1 0)", "guest": "Mn on Ni sites", "coverage": "2.16 per nm², which is 1 in 4 of the plane's own cells", "series": ["The cleavage of B2 NiAl on (1 1 0), with guests on Ni sites, 1 in 4 cells", "The cleavage of B2 NiAl on (1 1 0), with Mn on Ni sites"], "definition": "The guests lie in an ordered sheet at the cut. The work of separation is the energy to part the crystal at a cut, per unit area, and so is the sum of the two new faces' energies. The rigid one moves the two sides apart with no atom relaxed, and the traction is its slope with the opening. The relaxed work's change for each guest is the guest's energy on the new face less that in the crystal, which is the segregation energy in Rice and Wang's theory of embrittlement. A negative one weakens the crystal. The number of guests is fixed, as in a fast fracture, and every cell is neutral. The relaxed work takes them from their lowest form in the crystal to their lowest on a face, and the rigid one parts the crystal as it has relaxed around them. The rigid values are those of one cut. The cut one layer further along, or one that leaves the guests on the other half, can be weaker. Other defects of the same atoms in the crystal, such as an interstitial guest beside a vacancy, weren't searched, and may be lower. The z axis is the plane's normal, so a slab's upper face is (1 1 0).", "method": "r²SCAN in VASP 6.6.1 (a patched build), on 56 sites that are 14.2 Å thick, in a cell of 7.01 × 7.01 Å at 71°, with about 12.5 Å of vacuum once they're apart. The learned potential PET-MAD ranked the plane's cuts, of which r²SCAN's lowest was taken, and searched the clean faces for a reconstruction in this cell. It then relaxed the guest from the faces' outermost Ni sites, and from each sort of Ni site in the crystal, in 22 relaxations. r²SCAN relaxed the lowest forms, and every value and structure here is DFT's. In the crystal the plane's lattice and the cell's lean were held, and its height relaxed on the coarser mesh, so the traction at no opening isn't quite zero. The guest started from 10.5 and 3.5 μB, which VASP spreads over all its valence electrons, so that its d shell gets under half. In the guest's relaxations, the host's own atoms were given moments only on a face whose clean form has some. Proposed forms in which a layer peels off were left out, since in a metastable crystal they begin another phase. So were clean faces on which the search's heat or hard shakes had put an atom on another element's site, or sunk one metal below another, which takes diffusion. The slab's middle, with 8 of its atoms, was held as in the crystal. The rest was relaxed on 15 k-points, and the energy is on 36 k-points, with Methfessel–Paxton smearing of 0.2 eV and, where its faces differ, a dipole correction. A relaxation had that only if the slab has a gap and its two vacuum levels differ by over 1 eV. The closed cell has the same points in the plane, and its cut was opened by lengthening its third vector, with fewer points along that as it opens, which can move the curve's tail by up to 3% of the work. All values are from plane waves to 600 eV and the PAW datasets Ni_sv_GW, Al and Mn_sv_GW. Stresses were corrected for the basis's Pulay stress. Moments, parallel on each face, were tried on any d elements among the atoms that lose bonds. A magnetic state is given if it's over 4 meV lower, so where moments are just setting in, a traction can be too high by a few per cent of the peak. PBEsol, RPBE and r²SCAN+rVV10 repeated the key energies, and the traction at r²SCAN's peak, as single points on its structures, strained to their own lattices, but for r²SCAN+rVV10, which is on r²SCAN's. The other functionals had the starting moments of r²SCAN's magnetic states, and tried no others. Bader's charges are from critic2. Neighbours are listed out to 3.02 Å, or to 1.22 times the nearest one's distance if that is more, and gaps are those on the k-mesh. There is no spin–orbit coupling, zero-point motion or temperature.", "known_errors": "Values of this sort haven't been checked against measurements. In a few tests, a finer k-mesh, a thicker slab or single points in a second code, our DFT code, moved a guest's change in the relaxed work by about 0.01 eV, or under 1% of its cell's work. A harder search of 9 random cases moved none by over 0.01 eV. Those forms are included, but a face, or a guest on a site, may have a lower one too. The changes in the rigid work and the traction depend far more on the guest's form, and on how it lies to the cut: with N in AlN, two equally low forms give the first as 0.0 and −1.0 eV. ", "change_in_the_relaxed_work_eV_per_guest": {"r2SCAN": -0.63, "PBEsol": -0.1, "RPBE": -0.32, "r2SCAN+rVV10": -0.63}, "agreement_on_that_change": "The methods agree on the sign. They span 0.53 eV, or 126% of their mean size.", "change_in_the_relaxed_work_percent": {"r2SCAN": -6.2, "PBEsol": -0.9, "RPBE": -3.7, "r2SCAN+rVV10": -5.4}, "change_in_the_rigid_work_eV_per_guest": {"r2SCAN": -0.41, "PBEsol": -0.04, "RPBE": -0.19, "r2SCAN+rVV10": -0.41}, "change_in_the_peak_traction_percent": {"r2SCAN": -2.6, "PBEsol": -0.4, "RPBE": -1.4, "r2SCAN+rVV10": -2.3}, "agreement_on_the_traction's_change": "A method is within 1.5 percentage points of zero, so the sign is unsure. The methods span 2.2 percentage points, or 131% of their mean size.", "relaxed_work_of_separation_J_per_m2": {"with_guests": {"r2SCAN": 3.34, "PBEsol": 3.59, "RPBE": 2.77, "r2SCAN+rVV10": 3.81}, "clean": {"r2SCAN": 3.55, "PBEsol": 3.62, "RPBE": 2.88, "r2SCAN+rVV10": 4.03}}, "peak_traction_GPa": {"with_guests": {"r2SCAN": 27.3, "PBEsol": 26.9, "RPBE": 22.5, "r2SCAN+rVV10": 28.4}, "clean": {"r2SCAN": 28.0, "PBEsol": 27.0, "RPBE": 22.9, "r2SCAN+rVV10": 29.0}}, "cut": {"bonds_broken_in_the_cell": "16 Ni–Al of 2.48 Å, 8 Ni–Ni of 2.86 Å, 8 Al–Al of 2.86 Å", "outermost_atoms": "4 Ni + 4 Al on both faces", "gap_between_its_atomic_planes_ang": 2.02}, "perfect_crystal_r2SCAN": {"space_group": "Pm-3m (221)", "conventional_cell_to_which_the_indices_refer": {"a_ang": 2.86}, "atoms": [{"element": "Ni", "neighbours_ang": "8 Al at 2.477, 6 Ni at 2.860", "bader_charge_e": -1.86}, {"element": "Al", "neighbours_ang": "8 Ni at 2.477, 6 Al at 2.860", "bader_charge_e": 1.86}]}, "guest_in_the_crystal_r2SCAN": {"distance_from_the_cut's_middle_ang": 1.02, "neighbours_ang": "8 Al at 2.550, 2 Ni at 2.770, 4 Ni at 2.843", "bader_charge_e": -0.72, "moment_muB": 3.13, "expansion_along_the_normal_ang": 0.05, "starts_on_the_coarser_mesh": [{"start": "one of the search's, from 10.5 μB on the guest", "ended": "as the one given"}, {"start": "one of the search's, from 3.5 μB on the guest", "energy_eV": 0.0}], "structure": {"cell_ang": [[5.721, -4.045, 0.0], [5.721, 4.045, 0.0], [0.0, -2.023, 14.211]], "atoms_ang": ["Ni 0.000 2.007 0.998", "Al -1.454 0.001 1.083", "Ni 0.000 4.046 3.034", "Al -1.425 2.023 3.053", "Ni 0.000 6.071 5.076", "Al -1.424 4.042 5.076", "Ni 0.000 8.087 7.105", "Al -1.435 6.071 7.097", "Ni 0.000 10.112 9.147", "Al -1.430 8.096 9.128", "Ni 0.000 12.151 11.183", "Al -1.430 10.113 11.161", "Al -1.458 12.070 13.196", "Ni 2.860 2.024 1.029", "Al 1.454 0.001 1.083", "Ni 2.852 4.042 3.063", "Al 1.425 2.023 3.053", "Ni 2.864 6.063 5.079", "Al 1.424 4.042 5.076", "Ni 2.864 8.095 7.101", "Al 1.435 6.071 7.097", "Ni 2.852 10.117 9.117", "Al 1.430 8.096 9.128", "Ni 2.860 12.135 11.151", "Al 1.430 10.113 11.161", "Ni 2.770 14.158 13.196", "Al 1.458 12.070 13.196", "Ni 5.721 2.039 1.000", "Al 4.291 0.000 1.019", "Ni 5.721 4.039 3.079", "Al 4.291 2.017 3.052", "Ni 5.721 6.056 5.084", "Al 4.286 4.042 5.083", "Ni 5.721 8.102 7.096", "Al 4.297 6.071 7.104", "Ni 5.721 10.120 9.102", "Al 4.295 8.091 9.127", "Ni 5.721 12.119 11.181", "Al 4.267 10.112 11.098", "Ni 5.721 14.158 13.196", "Al 4.263 12.202 13.195", "Ni 8.582 2.024 1.029", "Al 7.151 0.000 1.019", "Ni 8.590 4.042 3.063", "Al 7.150 2.017 3.052", "Ni 8.578 6.063 5.079", "Al 7.155 4.042 5.083", "Ni 8.578 8.095 7.101", "Al 7.145 6.071 7.104", "Ni 8.590 10.117 9.117", "Al 7.146 8.091 9.127", "Ni 8.582 12.135 11.151", "Al 7.175 10.112 11.098", "Ni 8.672 14.158 13.196", "Al 7.179 12.202 13.195", "Mn 0.000 14.158 13.196"]}}, "guest_on_a_face_r2SCAN": {"face": "upper", "height_over_the_host's_outermost_atom_ang": 0.2, "neighbours_ang": "4 Al at 2.627, 2 Ni at 2.719, 2 Al at 2.720, 2 Ni at 3.074", "bader_charge_e": 0.0, "moment_muB": 3.79, "work_function_eV": {"upper_face": 4.74, "lower_face": 4.86}, "moment_muB_per_cell": 4.36, "starts_on_the_coarser_mesh": [{"start": "one of the search's, from 10.5 μB on the guest", "ended": "as the one given"}, {"start": "one of the search's, from 3.5 μB on the guest", "energy_eV": 0.0}], "structure": {"cell_ang": [[5.721, -4.045, 0.0], [5.721, 4.045, 0.0], [0.0, 0.0, 24.6]], "atoms_ang": ["Ni 0.000 2.024 6.355", "Al -1.431 0.000 6.177", "Ni 0.000 4.046 8.297", "Al -1.430 2.024 8.261", "Ni 0.000 6.069 10.279", "Al -1.431 4.047 10.301", "Ni 0.000 8.092 12.318", "Al -1.430 6.069 12.318", "Ni 0.000 10.114 14.358", "Al -1.429 8.094 14.342", "Ni 0.000 12.124 16.372", "Al -1.454 10.114 16.387", "Al -1.493 12.008 18.477", "Ni 2.857 2.024 6.356", "Al 1.430 0.000 6.177", "Ni 2.860 4.047 8.297", "Al 1.430 2.024 8.261", "Ni 2.861 6.069 10.275", "Al 1.430 4.047 10.301", "Ni 2.860 8.092 12.318", "Al 1.430 6.069 12.318", "Ni 2.857 10.114 14.350", "Al 1.429 8.094 14.342", "Ni 2.860 12.137 16.347", "Al 1.453 10.114 16.387", "Ni 2.693 14.160 18.305", "Al 1.493 12.008 18.477", "Ni 5.721 2.024 6.358", "Al 4.290 0.002 6.177", "Ni 5.721 4.047 8.297", "Al 4.290 2.024 8.262", "Ni 5.721 6.069 10.278", "Al 4.290 4.046 10.301", "Ni 5.721 8.092 12.318", "Al 4.290 6.069 12.318", "Ni 5.721 10.114 14.343", "Al 4.292 8.090 14.342", "Ni 5.721 12.150 16.372", "Al 4.309 10.114 16.351", "Ni 5.721 14.160 18.285", "Al 4.227 12.266 18.477", "Ni 8.585 2.024 6.356", "Al 7.151 0.002 6.177", "Ni 8.581 4.047 8.297", "Al 7.152 2.024 8.262", "Ni 8.580 6.069 10.275", "Al 7.151 4.046 10.301", "Ni 8.581 8.092 12.318", "Al 7.151 6.069 12.318", "Ni 8.585 10.114 14.350", "Al 7.149 8.090 14.342", "Ni 8.581 12.137 16.347", "Al 7.133 10.114 16.351", "Ni 8.748 14.160 18.305", "Al 7.214 12.266 18.477", "Mn 0.000 14.160 18.676"]}}, "clean_slab_r2SCAN": {"work_function_eV": 4.87, "largest_move_from_the_crystal's_sites_ang": 0.11}, "rigid_opening_with_guests_r2SCAN": {"columns": ["opening_ang", "energy_J_per_m2", "traction_GPa", "largest_moment_muB"], "rows": ["0 | 0.0 | -0.18 | 3.13", "0.25 | 0.306 | 21.2 | 3.28", "0.45 | 0.798 | 26.8 | 3.35", "0.53 | 1.015 | 27.3 | 3.37", "0.65 | 1.34 | 26.6 | 3.39", "0.9 | 1.968 | 22.8 | 3.42", "1.4 | 2.846 | 12.7 | 3.46", "2.2 | 3.373 | 3.34 | 3.54", "apart | 3.604 | – | 3.55"]}, "rigid_opening_clean_r2SCAN": {"columns": ["opening_ang", "energy_J_per_m2", "traction_GPa"], "rows": ["0 | 0.0 | 0.17", "0.25 | 0.322 | 21.9", "0.45 | 0.831 | 27.7", "0.52 | 1.025 | 28.0", "0.65 | 1.386 | 27.3", "0.9 | 2.027 | 23.4", "1.4 | 2.935 | 13.7", "2.2 | 3.5 | 3.41", "apart | 3.744 | –"]}, "run_times": ["r²SCAN relaxation of the crystal, in VASP (2 atoms): 230 s on 16 vCPUs (AMD EPYC).", "a search of cuts and their faces on the learned potential PET-MAD (14 atoms): 77 s on 16 vCPUs (AMD EPYC).", "r²SCAN relaxation of a slab, in VASP (14 atoms): 1,736 s on 16 vCPUs (AMD EPYC).", "r²SCAN trial of moments, in VASP (14 atoms): 523 s on 16 vCPUs (AMD EPYC).", "r²SCAN relaxation of a slab, from a shake, in VASP (14 atoms): 1,610 s on 16 vCPUs (AMD EPYC).", "a search of faces in a wider cell on the learned potential PET-MAD (56 atoms): 253 s on 16 vCPUs (Intel Xeon).", "r²SCAN relaxation of a slab, in VASP, 5 runs (56 atoms): 1,291 to 12,690 s each on 32 vCPUs (AMD EPYC, Intel Xeon).", "r²SCAN trial of moments, in VASP (56 atoms): 5,514 s on 32 vCPUs (Intel Xeon).", "r²SCAN relaxation of a slab, from a shake, in VASP (56 atoms): 6,139 s on 32 vCPUs (AMD EPYC).", "a search of a guest's sites on the learned potential PET-MAD (56 atoms): 63 s on 16 vCPUs (Intel Xeon).", "r²SCAN single point of the closed cell, in VASP, 3 runs (56 atoms): 1,421 to 10,589 s each on 32 vCPUs (AMD EPYC).", "r²SCAN single point of a slab, in VASP, 4 runs (56 atoms): 3,327 to 15,088 s each on 32 vCPUs (AMD EPYC).", "r²SCAN single point of a partly opened cut, in VASP, 14 runs (56 atoms): 2,170 to 10,158 s each on 32 vCPUs (AMD EPYC, Intel Xeon).", "PBEsol relaxation of the crystal, in VASP (2 atoms): 21 s on 16 vCPUs (AMD EPYC).", "PBEsol single point of the closed cell, in VASP, 3 runs (56 atoms): 3,093 to 9,478 s each on 32 vCPUs (AMD EPYC, Intel Xeon).", "PBEsol single point of a slab, in VASP, 4 runs (56 atoms): 1,531 to 6,432 s each on 32 vCPUs (AMD EPYC).", "PBEsol single point of a partly opened cut, in VASP, 2 runs (56 atoms): 1,914 to 4,162 s each on 32 vCPUs (AMD EPYC, Intel Xeon).", "RPBE relaxation of the crystal, in VASP (2 atoms): 35 s on 16 vCPUs (AMD EPYC).", "RPBE single point of the closed cell, in VASP, 2 runs (56 atoms): 1,835 to 8,079 s each on 32 vCPUs (AMD EPYC).", "RPBE single point of a slab, in VASP, 4 runs (56 atoms): 2,106 to 8,649 s each on 32 vCPUs (AMD EPYC, Intel Xeon).", "RPBE single point of a partly opened cut, in VASP, 2 runs (56 atoms): 2,249 to 4,222 s each on 32 vCPUs (AMD EPYC).", "r²SCAN+rVV10 single point of the closed cell, in VASP, 2 runs (56 atoms): 1,613 to 7,541 s each on 32 vCPUs (AMD EPYC, Intel Xeon).", "r²SCAN+rVV10 single point of a slab, in VASP, 4 runs (56 atoms): 2,456 to 17,116 s each on 32 vCPUs (AMD EPYC, Intel Xeon).", "r²SCAN+rVV10 single point of a partly opened cut, in VASP, 2 runs (56 atoms): 2,231 to 5,204 s each on 32 vCPUs (AMD EPYC).", "r²SCAN relaxation of the crystal with its guest, in VASP, 4 runs (56 atoms): 4,679 to 14,269 s each on 32 vCPUs (AMD EPYC)."]}